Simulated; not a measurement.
{"formula": "Ti6IrGe2", "space_group": "P-62m", "property": "magnetic ground state among collinear orders", "method": {"name": "r²SCAN", "program": "dft", "known_error": "On metals with no moment on V to Ni or in an f shell in our tests, it told rightly whether a magnet has a net moment or is an antiferromagnet in 4 of 7, gave moments to 7 of 18 that have no magnetic order, and made weak magnets' moments several times too large. Its competing phases and elements may have used any of our builds. Put on one zero, their energies agreed within 0.13 meV per atom in nine of ten, but about one magnetic run in fifty ended in another state."}, "notes": ["The moments are spins alone, and a site's is that within a sphere whose radius is about 0.4 of its atom's shortest bond.", "A label such as Ti1 counts that element's sites, in the structure's order.", "The values with spin–orbit coupling rest on a further run, with no atom moved and the spins started along c. All the others leave it out.", "r²SCAN can give a metal moments that are too large, or that the real one lacks, and can choose the wrong order."], "caution": "Some of these results are doubtful; see the notes after them.", "structure": {"cell": {"a": 7.221, "c": 3.266}, "sites": [["Ti", "3f", 0.4058, 0, 0], ["Ti", "3g", 0.7356, 0, 0.5], ["Ir", "1a", 0, 0, 0], ["Ge", "2d", "1/3", "2/3", 0.5]], "relaxed_in": "r²SCAN", "starting_structure": "a guess, made by putting other elements into a known structure and scaling its cell"}, "values": {"magnetic_order": "antiferromagnetic", "kind_of_order_is_decided_in_this_method": true, "net_moment_μB_per_formula_unit": 0.0, "site_moments_μB": {"Ti1": [0.69, -0.69, 0.55, -0.55]}, "with_spin_orbit": {"sizes_of_spin_moments_μB": {"Ti": {"from": 0.0, "to": 0.67}}}, "without_it_on_the_same_k_points": {"sizes_of_spin_moments_μB": {"Ti": {"from": 0.0, "to": 0.68}}}, "list_of_orders": [{"order": "the ground state's order (spins opposed in all of the Ti1–Ti1 pairs at 3.27 Å, 2/3 at 3.80 Å and none at 7.22 Å)", "energy_meV_per_magnetic_atom": -29}, {"order": "spins opposed in all of the Ti1–Ti1 pairs at 3.27 Å, 2/3 at 3.80 Å and 2/3 at 7.22 Å", "energy_meV_per_magnetic_atom": -29}, {"order": "spins opposed in all of the Ti1–Ti1 pairs at 3.27 Å, none at 3.80 Å and none at 7.22 Å (0.3 μB on Ti)", "energy_meV_per_magnetic_atom": -3.0}, {"order": "no moments", "energy_meV_per_magnetic_atom": 0}]}, "ground_state": {"method": "r²SCAN", "program": "dft", "energy_above_hull_meV_per_atom": 67}, "notes_on_the_results": {"notes": ["By their coarse meshes of k-points, the list's energies can be several meV off.", "Spins are opposed in all of the Ti1–Ti1 pairs at 3.27 Å and in 2/3 at 3.80 Å.", "This is the lowest state found from 20 collinear starts. The list's distances and energies, per magnetic atom, are from rougher runs with fewer k-points, on one structure close to the final one. With the two compared states relaxed and with the full k-points, this state lies 28 meV per magnetic atom below the state without moments. The atoms that count as magnetic here are half of the Ti."]}}